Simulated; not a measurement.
{"formula": "Sc3O2F5", "space_group": "Pnma", "property": "effective masses", "method": {"name": "r²SCAN without spin–orbit coupling or phonons, as the bare bands' conductivity masses, averaged over each edge's carriers at 300 K", "program": "The DFT code and BoltzTraP2 26.3.1"}, "notes": ["A carrier's mass is the harmonic mean over directions.", "The distance to the next band is the least at one k-point, among the states within 0.1 eV of the edge.", "Values are capped at 50 mₑ. A heavier mass is only rough, and the interpolation's noise can make it far too light.", "Coordinates of k are in the reciprocal axes of the conventional cell.", "The remaining notes are on the crystal's structure and ground state.", "The gap of a halide in r²SCAN is typically 25 to 35% too narrow, by our tests."], "caution": "Some of these results are doubtful; see the notes after them.", "values": {"electron_mass_mₑ": 5.7, "electron_masses_by_direction_mₑ": {"along a": 4.7, "along c": 5.2, "along b": 8.0}, "electron_density_of_states_mass_mₑ": 6.8, "effective_density_of_conduction_states_at_300_K_per_cm3": 4.4e+20, "conduction_bottom_at": "near k = (0, 0, 0.4)", "distance_to_the_next_conduction_band_eV": 0.0, "hole_mass_mₑ": 2.2, "hole_masses_by_direction_mₑ": {"along a": 0.79, "along c": 12, "along b": "over 50"}, "hole_density_of_states_mass_mₑ": 5.5, "effective_density_of_valence_states_at_300_K_per_cm3": 3.2e+20, "valence_top_at": "Γ", "distance_to_the_next_valence_band_eV": 0.0}, "structure": {"cell": {"a": 5.263, "b": 16.363, "c": 4.972}, "sites": [["Sc", "4c", 0.2359, 0.25, 0.0466], ["Sc", "8d", 0.1672, 0.097, 0.4578], ["O", "8d", 0.0408, 0.6691, 0.7991], ["F", "4c", 0.0983, 0.25, 0.6537], ["F", "8d", 0.1215, 0.5159, 0.7155], ["F", "8d", 0.1642, 0.6225, 0.3189]], "relaxed_in": "r²SCAN", "starting_structure": "a guess, made by putting other elements into another crystal's structure, and relaxing or resizing it with learned potentials"}, "ground_state": {"method": "r²SCAN", "program": "dft", "energy_above_hull_meV_per_atom": 3, "magnetic_order": "none"}, "notes_on_the_results": {"notes": ["Holes, whose edge lies at Γ: 0.79 mₑ along a, 12.5 along c and 1000 along b, with a harmonic mean of 2.23. Their density-of-states mass, with all bands and valleys, is 5.48 mₑ. At the edge's own wavevector, the next band lies 0.01 eV lower. Among the states within 0.1 eV of the edge, that vertical distance falls to zero."], "on_the_method": {"known_error": "We have no test on bands as narrow as its electrons', whose masses depend strongly on the functional, and whose real carriers often hop as small polarons, while in our tests the holes' masses of nine semiconductors were 13% off HSE06's."}}, "run_times": {"this_property": ["r²SCAN single point with band energies, 5 runs (40 atoms, 24 k-points): from 16 s (bands at 33 k-points) to 67 s (bands at 320 k-points) on 16 vCPUs (AMD EPYC), summing to 3.8 min.", "r²SCAN single point with band energies (40 atoms, 24 k-points, bands at 1 k-point): 15 s on 4 vCPUs (AMD EPYC).", "BoltzTraP2, band interpolation and Boltzmann transport (40 atoms, 18 bands, 427 irreducible k-points): 7 s on 4 vCPUs (AMD EPYC).", "Together these used 62 vCPU-minutes."]}}